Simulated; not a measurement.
{"formula": "KBa3NpS6", "space_group": "R-3c", "property": "Bader charges", "method": {"name": "r²SCAN+rVV10, with Bader's analysis of the density", "program": "our DFT code", "known_error": "In our tests on over 100 crystals, our DFT code's and VASP's mean charges of an element differed by 0.01 e in the median, and by about 0.3 e at most, in perchlorates, where our DFT code's match a calculation with all the electrons."}, "notes": ["A Bader charge is not an oxidation state: in a salt it's usually smaller, and in an alloy it also counts how the atoms share the space.", "Our own script averages the atoms' charges, and gives any maximum of the density on a bond between two like atoms of a non-metal or metalloid to those atoms.", "The values leave out spin–orbit coupling.", "The remaining notes are on the crystal's structure and ground state.", "A partly filled 5f shell has several states in r²SCAN, and a calculation can end in one that is up to 0.1 eV per atom above the lowest, with another gap and another ranking of the magnetic orders.", "The ground state's moments on neptunium are the spins alone, without the orbital moments that spin–orbit coupling brings. The real moments on neptunium, and their order, may be quite different, or they may vanish.", "r²SCAN puts the filled 5f levels of neptunium too high and the empty ones too low, so the real gap may be much wider than r²SCAN's.", "The ground state's two gaps alone don't show whether spin–orbit coupling has inverted the bands.", "With spin–orbit coupling a gap in r²SCAN+rVV10 is usually too narrow, unless the bands are inverted, so it needn't be nearer the real one than the gap without.", "r²SCAN+rVV10 can choose the wrong magnetic order, or give one to a crystal that really has none."], "values": {"mean_charges_e": {"K": 0.79, "Ba": 1.5, "Np": 2.0, "S": -1.21}, "mean_basin_volumes_Å3": {"K": 20.6, "Ba": 27.4, "Np": 17.7, "S": 32.7}}, "structure": {"cell": {"a": 12.06, "c": 15.102}, "sites": [["K", "6a", 0, 0, 0.25], ["Ba", "18e", 0.3682, 0, 0.25], ["Np", "6b", 0, 0, 0], ["S", "36f", 0.026, 0.1895, 0.4001]], "relaxed_in": "r²SCAN+rVV10", "starting_structure": "a guess, made by putting other elements into another crystal's structure, and relaxing or resizing it with learned potentials"}, "ground_state": {"method": "r²SCAN+rVV10", "program": "our DFT code", "energy_above_hull_meV_per_atom": 1, "magnetic_order": "antiferromagnetic"}, "run_times": {"this_property": ["Our DFT code, r²SCAN+rVV10 single point with Bader charges (22 atoms, 54 k-points, spin-polarised): 30 s on 16 vCPUs (AMD EPYC)."]}}